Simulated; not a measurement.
{"material": "Fddd TiSi₂(010) on R3m InGaZnO₄(11-20)", "family": "metals on semiconductors and insulators", "design": {"substrate": "InGaZnO4", "film": "TiSi2", "fit": 1}, "method": "One abrupt interface between two stoichiometric slabs in vacuum, at 0 K, with the film strained to the substrate. Indices are on the axes of each space group's standard setting. Each crystal was relaxed beforehand in r²SCAN+rVV10 in VASP. The learned potential PET-MAD ranked its faces and endings, and with D3 chose the arrangement, and but for magnetic metals and some other magnets set the film's thinning and inner displacements and each slab's far face, which DFT holds as they are. r²SCAN+rVV10 in our DFT code (PAW, 480 eV, dipole correction) relaxed up to 6 Å on each side of the interface, and the same atoms of each slab alone, for up to three pairs of endings. The values are those of the pair with the highest work of separation less the cost of its two cuts, which is the potential's less what the bare slabs gain in DFT. Band edges are those of the unstrained bulk crystals in HSE06, plus any spin–orbit shift from r²SCAN in VASP, lined up by the atoms' potentials in each slab's middle, and followed to the interface along any field there.", "check_against_measurements": {"summary": "The barriers were compared with published measurements on 249 pairs, whatever face was measured and with a pair's two barriers related by its measured gap, and were 0.45 eV off for electrons and 0.53 for holes (root mean square), with the largest misses on wide gaps. Their differences between two substrates under one metal beat predicting none, though for electrons only narrowly without the gaps of over 5 eV, but those between two metals on one substrate didn't: they were 0.44 eV off against 0.38, though 70% of those measured at 0.2 eV or more had the right sign. The works were compared with those of 62 pairs, mostly from liquid drops on ceramics or glass and then raised by 28% (the median by which the solid metals' calculated surface energies exceed their liquids' measured surface tensions), and were 0.76 J/m² too high on average, most of all on nitrides, SiC and diamond, and their differences were worse than predicting none (1.04 against 0.54 J/m²). The dipole is unchecked. Where two metals' barriers were calculated to differ by 0.65 eV or more, the measured difference was typically a third of that, so a ranking of metals is the calculation's, and may not hold in real contacts. The 25 electron barriers that were calculated at 0.6 eV or less, with 1.5 eV or more for holes, were 0.5 eV too low on average. About a fifth of the library was added after this comparison: most of its magnets, ordered alloys and semimetals, every crystal of over 24 atoms, and those with Pr, Nd or a noble gas. Eleven electron barriers with those metals, seven of them Cr's, were then 0.77 eV off, or 0.43 without Cr on BN, which was 2.2 eV too low. Three more were stopped unfinished.", "properties": {"electron barrier": {"bar": "missed, with an error in a change of substrate of 0.63 eV, against a bar of 0.40 and 1.31 for predicting no change", "least_change_taken_as_resolved": "0.65 eV"}, "hole barrier": {"bar": "missed, with an error in a change of substrate of 0.80 eV, against a bar of 0.40 and 1.71 for predicting no change", "least_change_taken_as_resolved": "0.8 eV"}}, "failed": {"a barrier's change between two metals on one substrate": "an error of 0.44 eV, against a bar of 0.40 and 0.38 for predicting no change", "work of separation": "an error in a change of 1.04 J/m², against a bar of 0.45 and 0.54 for predicting no change"}}, "known_limit": "Against measurements of liquid metals on crystals with a gap, this method's works of separation did worse than predicting no change. They are those of ideal, clean faces, and can be many times the measured ones, above all on diamond, SiC and nitrides. Our DFT code often warns that a k-mesh, which is shifted off Γ, lacks the crystal's symmetry. For 107 bulk crystals with that warning, the HSE06 gaps were within 0.1 eV of VASP's. Its effect on the slabs is untested.", "warnings": ["InGaZnO₄ is a small ordered cell, which stands for a crystal whose mixed atoms are usually disordered. Its gap and band edges may differ from a random one's by a few tenths of an eV.", "Nothing tests how far the two crystals would react in time, or whether this interface could be grown. Other faces, endings or oxygen contents can give very different values."], "caution": "Some of these results are doubtful; see the notes after them.", "substrate": {"formula": "InGaZnO4", "space_group": "R3m", "lattice_lengths_A": [3.31, 3.31, 25.721], "face": "(11-20)", "cells_in_the_ending": 1, "outer_planes_before_relaxing": "InGaZnO₄, InGaZnO₄ at 1.7 Å", "on_the_relaxed_bare_face": "each element's outermost atom lies at a depth of 0.0 Å for O, 0.3 Å for In, 0.3 Å for Ga and 0.4 Å for Zn", "hse06_gap_eV": 2.99, "r2scan_rvv10_gap_without_spin_orbit_coupling_eV": 1.71, "spin_orbit_coupling_included": true, "bare_ionisation_energy_eV": 7.15, "bare_electron_affinity_eV": 4.16}, "film": {"formula": "TiSi2", "space_group": "Fddd", "lattice_lengths_A": [4.777, 8.226, 8.508], "face": "(010)", "cells_in_the_ending": 1, "outer_planes_before_relaxing": "Si, Ti at 0.7 Å, Si at 1.4 Å, Si at 2.1 Å", "on_the_relaxed_bare_face": "each element's outermost atom lies at a depth of 0.0 Å for Si and 0.6 Å for Ti", "note": "The lattice lengths are the unstrained crystal's, and the bare levels the strained film's.", "bare_work_function_eV": 4.17}, "fit": "7 cells of TiSi₂(010) on 3 of InGaZnO₄(11-20), with [001] along [1-10-1], in 147.5 Å² and 357 atoms; the film is strained by +4.2% and −0.6% in the plane and −0.4% along its normal", "values": {"electron_barrier_eV": 0.01, "hole_barrier_eV": 2.97, "work_of_separation_J_per_m2": 1.96, "shortest_distance_across_A": 1.64, "interface_dipole_eV": -0.0}, "standard_errors": {"electron_barrier_eV": 0.2, "hole_barrier_eV": 0.2, "interface_dipole_eV": 0.2}, "definitions": {"electron_barrier_eV": "The substrate's conduction edge less the Fermi level.", "hole_barrier_eV": "The Fermi level less the substrate's valence edge.", "work_of_separation_J_per_m2": "The energy to part the interface into two relaxed slabs, with the film still strained.", "shortest_distance_across_A": "The shortest distance between an atom of the substrate and one of the film.", "interface_dipole_eV": "How far joining raises the film's levels against the substrate's, from where a common vacuum level puts them.", "standard_errors": "Rough allowances for tied endings, a field in a slab, charge in r²SCAN's bands or a semimetal's gap on the k-mesh. They aren't statistical, and leave out the method's own error."}, "search": ["the learned potential PET-MAD, with D3's dispersion, relaxed 32 placings, and has a work of separation of 2.13 J/m² for this one", "InGaZnO₄ ends, before relaxing and in one cell of its face, in InGaZnO₄, InGaZnO₄ at 1.7 Å", "TiSi₂ ends, before relaxing and in one cell of its face, in Si, Ti at 0.7 Å, Si at 1.4 Å, Si at 2.1 Å"], "other_endings": [], "bonding": "shortest distance across 1.64 Å (Si–O, the film's atom first); contacts within 1.17 times their covalent radii and 0.7 Å of both atoms' shortest: Si–O 2.0 per nm² at 1.64–1.72 Å, Ti–O 5.4 per nm² at 1.95–2.42 Å, Si–Zn 2.0 per nm² at 2.35–2.49 Å, Si–Ga 2.0 per nm² at 2.39–2.52 Å, Ti–In 1.4 per nm² at 2.83–2.96 Å, Ti–Zn 0.7 per nm² at 2.91 Å", "structure": {"cell_A": [[1.911, 8.574, 0.0], [-17.199, 0.0, 0.0], [0.0, 0.0, 43.2]], "symbols": "Zn In Ga O O O O Zn In Ga O O O O Zn In Ga O O O O Zn In Ga O O O O Zn In Ga O O O O Zn In Ga O O O O Zn In Ga O O O O Zn In Ga O O O O Zn In Ga O O O O Zn In Ga O O O O Zn In Ga O O O O Zn In Ga O O O O Zn In Ga O O O O Zn In Ga O O O O Zn In Ga O O O O Zn In Ga O O O O Zn In Ga O O O O Zn In Ga O O O O Zn In Ga O O O O Zn In Ga O O O O Zn In Ga O O O O Zn In Ga O O O O Zn In Ga O O O O Zn In Ga O O O O Zn In Ga O O O O Zn In Ga O O O O Zn In Ga O O O O Zn In Ga O O O O Zn In Ga O O O O Zn In Ga O O O O Zn In Ga O O O O Zn In Ga O O O O Zn In Ga O O O O Si Ti Si Si Ti Si Si Ti Si Si Ti Si Si Ti Si Si Ti Si Si Ti Si Si Ti Si Si Ti Si Si Ti Si Si Ti Si Si Ti Si Si Ti Si Si Ti Si Si Ti Si Si Ti Si Si Ti Si Si Ti Si Si Ti Si Si Ti Si Si Ti Si Si Ti Si Si Ti Si Si Ti Si Si Ti Si Si Ti Si Si Ti Si Si Ti Si Si Ti Si Si Ti Si Si Ti Si Si Ti Si Si Ti Si Si Ti Si Si Ti Si Si Ti Si Si Ti Si Si Ti Si Si Ti Si Si Ti Si Si Ti Si Si Ti Si", "substrate_atoms": 231, "positions_from_the_learned_potential_A": [[-5.37, 0.28, 7.32], [-9.53, 3.44, 7.21], [-7.84, 6.02, 7.22], [-9.68, 5.73, 7.09], [-7.63, 7.83, 6.98], [-7.58, 4.18, 6.95], [-5.42, 2.14, 7.06], [-6.64, 8.57, 8.6], [-6.66, 3.05, 8.62], [-4.81, 6.09, 8.7], [-6.7, 6.1, 8.77], [-4.71, 8.07, 8.59], [-10.59, 4.14, 8.94], [-8.55, 2.0, 8.62], [-3.8, 8.55, 10.37], [-9.55, 2.96, 10.38], [-7.65, 6.05, 10.38], [-9.55, 6.18, 10.36], [-7.6, 8.07, 10.32], [-7.68, 4.1, 10.35], [-5.75, 1.94, 10.35], [-8.6, 0.01, 12.01], [-6.69, 3.03, 12.01], [-4.78, 6.06, 12.01], [-6.69, 6.07, 12.01], [-4.78, 8.02, 12.01], [-10.51, 4.11, 12.01], [-8.6, 1.97, 12.01], [-5.73, 0.01, 13.66], [-9.55, 3.03, 13.66], [-7.64, 6.06, 13.66], [-9.55, 6.07, 13.66], [-7.64, 8.02, 13.66], [-7.64, 4.11, 13.66], [-5.73, 1.97, 13.66], [-8.6, 0.01, 15.32], [-6.69, 3.03, 15.32], [-4.78, 6.06, 15.32], [-6.69, 6.07, 15.32], [-4.78, 8.02, 15.32], [-10.51, 4.11, 15.32], [-8.6, 1.97, 15.32], [-5.73, 0.01, 16.97], [-9.55, 3.03, 16.97], [-7.64, 6.06, 16.97], [-9.55, 6.07, 16.97], [-7.64, 8.02, 16.97], [-7.64, 4.11, 16.97], [-5.73, 1.97, 16.97], [-8.6, 0.01, 18.63], [-6.69, 3.03, 18.63], [-4.78, 6.06, 18.63], [-6.69, 6.07, 18.63], [-4.78, 8.02, 18.63], [-10.51, 4.11, 18.63], [-8.6, 1.97, 18.63], [-5.77, 0.04, 20.27], [-9.56, 3.01, 20.26], [-7.6, 6.05, 20.29], [-9.52, 6.05, 20.22], [-7.61, 8.03, 20.36], [-7.64, 4.1, 20.31], [-5.72, 2.01, 20.36], [-8.66, 0.15, 21.99], [-6.61, 3.15, 21.97], [-4.67, 6.0, 22.02], [-6.58, 5.93, 21.92], [-4.89, 8.02, 21.89], [-10.69, 4.02, 21.82], [-8.56, 2.13, 22.06], [-5.75, 0.0, 23.39], [-9.43, 3.53, 23.55], [-7.53, 6.05, 23.51], [-9.27, 5.67, 23.11], [-7.91, 8.01, 23.59], [-7.35, 4.05, 23.91], [-5.84, 2.01, 23.78], [-16.83, 0.28, 7.32], [-3.8, 3.44, 7.21], [-2.1, 6.02, 7.22], [-3.95, 5.73, 7.09], [-1.9, 7.83, 6.98], [-1.84, 4.18, 6.95], [0.31, 2.14, 7.06], [-0.9, 8.57, 8.6], [-0.93, 3.05, 8.62], [0.92, 6.09, 8.7], [-0.96, 6.1, 8.77], [1.03, 8.07, 8.59], [-4.85, 4.14, 8.94], [-2.82, 2.0, 8.62], [-15.27, 8.55, 10.37], [-3.82, 2.96, 10.38], [-1.92, 6.05, 10.38], [-3.82, 6.18, 10.36], [-1.86, 8.07, 10.32], [-1.95, 4.1, 10.35], [-0.02, 1.94, 10.35], [-2.87, 0.01, 12.01], [-0.96, 3.03, 12.01], [0.96, 6.06, 12.01], [-0.96, 6.07, 12.01], [0.96, 8.02, 12.01], [-4.78, 4.11, 12.01], [-2.87, 1.97, 12.01], [-0.0, 0.01, 13.66], [-3.82, 3.03, 13.66], [-1.91, 6.06, 13.66], [-3.82, 6.07, 13.66], [-1.91, 8.02, 13.66], [-1.91, 4.11, 13.66], [0.0, 1.97, 13.66], [-2.87, 0.01, 15.32], [-0.96, 3.03, 15.32], [0.96, 6.06, 15.32], [-0.96, 6.07, 15.32], [0.96, 8.02, 15.32], [-4.78, 4.11, 15.32], [-2.87, 1.97, 15.32], [-0.0, 0.01, 16.97], [-3.82, 3.03, 16.97], [-1.91, 6.06, 16.97], [-3.82, 6.07, 16.97], [-1.91, 8.02, 16.97], [-1.91, 4.11, 16.97], [0.0, 1.97, 16.97], [-2.87, 0.01, 18.63], [-0.96, 3.03, 18.63], [0.96, 6.06, 18.63], [-0.96, 6.07, 18.63], [0.96, 8.02, 18.63], [-4.78, 4.11, 18.63], [-2.87, 1.97, 18.63], [-17.16, 0.07, 20.22], [-3.82, 3.12, 20.27], [-1.92, 6.1, 20.23], [-3.83, 6.04, 20.32], [-1.97, 8.05, 20.21], [-1.9, 4.17, 20.28], [0.0, 2.03, 20.35], [-2.64, 0.08, 21.6], [-1.0, 3.23, 21.95], [1.1, 6.01, 21.97], [-0.79, 6.21, 21.78], [1.12, 7.99, 21.93], [-4.63, 4.04, 22.13], [-2.73, 2.03, 21.76], [1.81, 8.46, 23.68], [-3.76, 2.33, 23.6], [-1.56, 6.58, 23.43], [-3.46, 6.33, 23.54], [-1.94, 8.55, 23.16], [-1.4, 4.59, 23.7], [-0.53, 1.87, 23.74], [-11.1, 0.28, 7.32], [-15.26, 3.44, 7.21], [-13.57, 6.02, 7.22], [-15.42, 5.73, 7.09], [-13.36, 7.83, 6.98], [-13.31, 4.18, 6.95], [-11.15, 2.14, 7.06], [-12.37, 8.57, 8.6], [-12.4, 3.05, 8.62], [-10.54, 6.09, 8.7], [-12.43, 6.1, 8.77], [-10.44, 8.07, 8.59], [0.88, 4.14, 8.94], [-14.29, 2.0, 8.62], [-9.53, 8.55, 10.37], [-15.29, 2.96, 10.38], [-13.38, 6.05, 10.38], [-15.28, 6.18, 10.36], [-13.33, 8.07, 10.32], [-13.41, 4.1, 10.35], [-11.49, 1.94, 10.35], [-14.33, 0.01, 12.01], [-12.42, 3.03, 12.01], [-10.51, 6.06, 12.01], [-12.42, 6.07, 12.01], [-10.51, 8.02, 12.01], [-16.24, 4.11, 12.01], [-14.33, 1.97, 12.01], [-11.47, 0.01, 13.66], [-15.29, 3.03, 13.66], [-13.38, 6.06, 13.66], [-15.29, 6.07, 13.66], [-13.38, 8.02, 13.66], [-13.38, 4.11, 13.66], [-11.47, 1.97, 13.66], [-14.33, 0.01, 15.32], [-12.42, 3.03, 15.32], [-10.51, 6.06, 15.32], [-12.42, 6.07, 15.32], [-10.51, 8.02, 15.32], [-16.24, 4.11, 15.32], [-14.33, 1.97, 15.32], [-11.47, 0.01, 16.97], [-15.29, 3.03, 16.97], [-13.38, 6.06, 16.97], [-15.29, 6.07, 16.97], [-13.38, 8.02, 16.97], [-13.38, 4.11, 16.97], [-11.47, 1.97, 16.97], [-14.33, 0.01, 18.63], [-12.42, 3.03, 18.63], [-10.51, 6.06, 18.63], [-12.42, 6.07, 18.63], [-10.51, 8.02, 18.63], [-16.24, 4.11, 18.63], [-14.33, 1.97, 18.63], [-9.53, 8.52, 20.25], [-15.28, 3.09, 20.25], [-13.38, 6.02, 20.26], [-15.27, 5.97, 20.28], [-13.39, 8.01, 20.28], [-13.34, 4.07, 20.34], [-11.45, 1.9, 20.28], [-12.46, 8.56, 21.9], [-12.43, 2.84, 21.97], [-10.56, 5.96, 21.79], [-12.5, 6.12, 21.96], [-10.6, 7.91, 21.85], [-16.23, 4.05, 22.05], [-14.36, 1.97, 21.88], [-9.99, 8.13, 23.66], [-15.67, 2.56, 23.54], [-13.14, 5.9, 23.7], [-15.03, 6.04, 23.62], [-15.34, 0.3, 23.78], [-12.85, 4.0, 23.92], [-11.8, 1.53, 23.65], [-3.2, 6.68, 36.25], [-7.16, 5.45, 35.79], [-5.53, 7.29, 34.99], [-4.85, 4.84, 34.67], [-3.21, 6.68, 33.67], [-7.17, 5.45, 33.04], [-5.54, 7.29, 32.45], [-4.85, 4.84, 31.78], [-3.21, 6.68, 30.99], [-7.17, 5.45, 30.43], [-5.53, 7.29, 29.73], [-4.86, 4.83, 29.0], [-3.19, 6.65, 28.44], [-7.19, 5.45, 27.68], [-0.83, 5.96, 26.93], [-4.77, 4.51, 26.49], [-3.37, 6.52, 25.58], [-6.03, 6.07, 25.4], [-1.83, 1.78, 36.25], [-5.8, 0.56, 35.79], [-4.16, 2.4, 34.99], [-1.57, 8.52, 34.67], [-1.85, 1.78, 33.67], [-5.81, 0.55, 33.04], [-4.17, 2.39, 32.45], [-1.57, 8.51, 31.78], [-1.85, 1.78, 30.99], [-5.81, 0.55, 30.43], [-4.17, 2.38, 29.63], [-1.56, 8.51, 28.97], [-1.83, 1.77, 28.37], [-5.8, 0.56, 27.66], [-16.69, 1.16, 26.92], [-1.69, 8.5, 26.51], [-1.62, 1.66, 25.49], [-5.13, 8.5, 25.38], [-15.75, 5.46, 36.25], [-2.52, 4.23, 35.79], [-0.89, 6.07, 34.99], [-0.21, 3.62, 34.67], [-15.77, 5.45, 33.67], [-2.53, 4.23, 33.04], [-0.89, 6.06, 32.45], [-0.21, 3.62, 31.78], [-15.77, 5.45, 30.99], [-2.53, 4.23, 30.43], [-0.89, 6.07, 29.65], [-0.22, 3.61, 28.96], [-15.77, 5.46, 28.42], [-2.51, 4.21, 27.64], [-13.49, 4.95, 27.0], [-0.1, 3.6, 26.47], [-15.69, 5.47, 25.55], [-2.26, 4.06, 25.02], [-14.39, 0.56, 36.25], [0.75, 7.9, 35.79], [-16.72, 1.17, 34.99], [-14.13, 7.29, 34.67], [-14.41, 0.55, 33.67], [0.75, 7.9, 33.04], [-16.73, 1.16, 32.45], [-14.13, 7.29, 31.78], [-14.41, 0.55, 30.99], [0.75, 7.9, 30.43], [-16.72, 1.17, 29.65], [-14.14, 7.3, 29.01], [-14.4, 0.54, 28.42], [0.75, 7.89, 27.7], [-10.14, 8.51, 26.87], [-14.12, 7.29, 26.56], [-14.48, 0.51, 25.54], [-0.06, 7.55, 25.17], [-11.11, 4.23, 36.25], [-15.08, 3.0, 35.79], [-13.44, 4.84, 34.99], [-12.76, 2.39, 34.67], [-11.13, 4.23, 33.67], [-15.09, 3.0, 33.04], [-13.45, 4.84, 32.45], [-12.77, 2.39, 31.78], [-11.13, 4.23, 30.99], [-15.09, 3.0, 30.43], [-13.46, 4.84, 29.68], [-12.77, 2.4, 29.08], [-11.15, 4.25, 28.42], [-15.08, 2.99, 27.76], [-8.91, 3.77, 26.86], [-12.78, 2.23, 26.67], [-11.29, 4.3, 25.69], [-13.95, 3.49, 25.16], [-7.84, 7.91, 36.25], [-11.8, 6.68, 35.79], [-10.17, 8.52, 34.99], [-9.49, 6.07, 34.67], [-7.85, 7.9, 33.67], [-11.81, 6.68, 33.04], [-10.18, 8.51, 32.45], [-9.49, 6.06, 31.78], [-7.85, 7.9, 30.99], [-11.81, 6.68, 30.43], [-10.17, 8.52, 29.67], [-9.49, 6.07, 28.97], [-7.86, 7.93, 28.44], [-11.79, 6.71, 27.72], [-5.48, 7.24, 27.3], [-9.45, 6.15, 26.43], [-7.78, 8.09, 25.53], [-11.48, 6.85, 25.17], [-6.47, 3.01, 36.25], [-10.44, 1.78, 35.79], [-8.8, 3.62, 34.99], [-8.12, 1.17, 34.67], [-6.49, 3.0, 33.67], [-10.45, 1.78, 33.04], [-8.81, 3.61, 32.45], [-8.13, 1.17, 31.78], [-6.49, 3.0, 30.99], [-10.45, 1.78, 30.43], [-8.81, 3.63, 29.63], [-8.12, 1.18, 29.01], [-6.49, 3.0, 28.36], [-10.46, 1.81, 27.69], [-4.07, 2.25, 26.84], [-8.23, 1.5, 26.52], [-6.53, 3.02, 25.37], [-10.81, 1.87, 24.96]], "relaxed_positions_A": [[-5.37, 0.28, 7.32], [-9.53, 3.44, 7.21], [-7.84, 6.02, 7.22], [-9.68, 5.73, 7.09], [-7.63, 7.83, 6.98], [-7.58, 4.18, 6.95], [-5.42, 2.14, 7.06], [-6.64, 8.57, 8.6], [-6.66, 3.05, 8.62], [-4.81, 6.09, 8.7], [-6.7, 6.1, 8.77], [-4.71, 8.07, 8.59], [-10.59, 4.14, 8.94], [-8.55, 2.0, 8.62], [-3.8, 8.55, 10.37], [-9.55, 2.96, 10.38], [-7.65, 6.05, 10.38], [-9.55, 6.18, 10.36], [-7.6, 8.07, 10.32], [-7.68, 4.1, 10.35], [-5.75, 1.94, 10.35], [-8.6, 0.01, 12.01], [-6.69, 3.03, 12.01], [-4.78, 6.06, 12.01], [-6.69, 6.07, 12.01], [-4.78, 8.02, 12.01], [-10.51, 4.11, 12.01], [-8.6, 1.97, 12.01], [-5.73, 0.01, 13.66], [-9.55, 3.03, 13.66], [-7.64, 6.06, 13.66], [-9.55, 6.07, 13.66], [-7.64, 8.02, 13.66], [-7.64, 4.11, 13.66], [-5.73, 1.97, 13.66], [-8.6, 0.01, 15.32], [-6.69, 3.03, 15.32], [-4.78, 6.06, 15.32], [-6.69, 6.07, 15.32], [-4.78, 8.02, 15.32], [-10.51, 4.11, 15.32], [-8.6, 1.97, 15.32], [-5.73, 0.01, 16.97], [-9.55, 3.03, 16.97], [-7.64, 6.06, 16.97], [-9.55, 6.07, 16.97], [-7.64, 8.02, 16.97], [-7.64, 4.11, 16.97], [-5.73, 1.97, 16.97], [-8.6, 0.01, 18.63], [-6.69, 3.03, 18.63], [-4.78, 6.06, 18.63], [-6.69, 6.07, 18.63], [-4.78, 8.02, 18.63], [-10.51, 4.11, 18.63], [-8.6, 1.97, 18.63], [-5.78, 0.03, 20.29], [-9.55, 3.01, 20.28], [-7.62, 6.05, 20.29], [-9.53, 6.06, 20.22], [-7.62, 8.03, 20.34], [-7.64, 4.1, 20.29], [-5.73, 2.0, 20.33], [-8.69, 0.15, 22.01], [-6.59, 3.14, 21.98], [-4.68, 6.0, 22.02], [-6.6, 5.95, 21.9], [-4.91, 8.0, 21.89], [-10.68, 4.03, 21.81], [-8.56, 2.12, 22.05], [-5.82, -0.03, 23.43], [-9.42, 3.52, 23.58], [-7.52, 6.05, 23.52], [-9.28, 5.67, 23.13], [-7.9, 8.01, 23.58], [-7.33, 4.02, 23.87], [-5.8, 2.01, 23.74], [-16.83, 0.28, 7.32], [-3.8, 3.44, 7.21], [-2.1, 6.02, 7.22], [-3.95, 5.73, 7.09], [-1.9, 7.83, 6.98], [-1.84, 4.18, 6.95], [0.31, 2.14, 7.06], [-0.9, 8.57, 8.6], [-0.93, 3.05, 8.62], [0.92, 6.09, 8.7], [-0.96, 6.1, 8.77], [1.03, 8.07, 8.59], [-4.85, 4.14, 8.94], [-2.82, 2.0, 8.62], [-15.27, 8.55, 10.37], [-3.82, 2.96, 10.38], [-1.92, 6.05, 10.38], [-3.82, 6.18, 10.36], [-1.86, 8.07, 10.32], [-1.95, 4.1, 10.35], [-0.02, 1.94, 10.35], [-2.87, 0.01, 12.01], [-0.96, 3.03, 12.01], [0.96, 6.06, 12.01], [-0.96, 6.07, 12.01], [0.96, 8.02, 12.01], [-4.78, 4.11, 12.01], [-2.87, 1.97, 12.01], [0.0, 0.01, 13.66], [-3.82, 3.03, 13.66], [-1.91, 6.06, 13.66], [-3.82, 6.07, 13.66], [-1.91, 8.02, 13.66], [-1.91, 4.11, 13.66], [0.0, 1.97, 13.66], [-2.87, 0.01, 15.32], [-0.96, 3.03, 15.32], [0.96, 6.06, 15.32], [-0.96, 6.07, 15.32], [0.96, 8.02, 15.32], [-4.78, 4.11, 15.32], [-2.87, 1.97, 15.32], [0.0, 0.01, 16.97], [-3.82, 3.03, 16.97], [-1.91, 6.06, 16.97], [-3.82, 6.07, 16.97], [-1.91, 8.02, 16.97], [-1.91, 4.11, 16.97], [0.0, 1.97, 16.97], [-2.87, 0.01, 18.63], [-0.96, 3.03, 18.63], [0.96, 6.06, 18.63], [-0.96, 6.07, 18.63], [0.96, 8.02, 18.63], [-4.78, 4.11, 18.63], [-2.87, 1.97, 18.63], [-17.14, 0.08, 20.22], [-3.83, 3.11, 20.29], [-1.92, 6.1, 20.24], [-3.83, 6.07, 20.3], [-1.98, 8.05, 20.18], [-1.91, 4.17, 20.27], [-0.01, 2.03, 20.32], [-2.63, 0.06, 21.57], [-1.02, 3.21, 21.96], [1.09, 6.02, 21.95], [-0.8, 6.23, 21.76], [1.13, 7.99, 21.9], [-4.65, 4.08, 22.06], [-2.75, 2.01, 21.77], [1.74, 8.6, 23.65], [-3.68, 2.08, 23.71], [-1.55, 6.6, 23.46], [-3.47, 6.31, 23.58], [-2.0, 8.49, 23.08], [-1.45, 4.61, 23.67], [-0.47, 1.99, 23.69], [-11.1, 0.28, 7.32], [-15.26, 3.44, 7.21], [-13.57, 6.02, 7.22], [-15.42, 5.73, 7.09], [-13.36, 7.83, 6.98], [-13.31, 4.18, 6.95], [-11.15, 2.14, 7.06], [-12.37, 8.57, 8.6], [-12.4, 3.05, 8.62], [-10.54, 6.09, 8.7], [-12.43, 6.1, 8.77], [-10.44, 8.07, 8.59], [0.88, 4.14, 8.94], [-14.29, 2.0, 8.62], [-9.53, 8.55, 10.37], [-15.29, 2.96, 10.38], [-13.38, 6.05, 10.38], [-15.28, 6.18, 10.36], [-13.33, 8.07, 10.32], [-13.41, 4.1, 10.35], [-11.49, 1.94, 10.35], [-14.33, 0.01, 12.01], [-12.42, 3.03, 12.01], [-10.51, 6.06, 12.01], [-12.42, 6.07, 12.01], [-10.51, 8.02, 12.01], [-16.24, 4.11, 12.01], [-14.33, 1.97, 12.01], [-11.47, 0.01, 13.66], [-15.29, 3.03, 13.66], [-13.38, 6.06, 13.66], [-15.29, 6.07, 13.66], [-13.38, 8.02, 13.66], [-13.38, 4.11, 13.66], [-11.47, 1.97, 13.66], [-14.33, 0.01, 15.32], [-12.42, 3.03, 15.32], [-10.51, 6.06, 15.32], [-12.42, 6.07, 15.32], [-10.51, 8.02, 15.32], [-16.24, 4.11, 15.32], [-14.33, 1.97, 15.32], [-11.47, 0.01, 16.97], [-15.29, 3.03, 16.97], [-13.38, 6.06, 16.97], [-15.29, 6.07, 16.97], [-13.38, 8.02, 16.97], [-13.38, 4.11, 16.97], [-11.47, 1.97, 16.97], [-14.33, 0.01, 18.63], [-12.42, 3.03, 18.63], [-10.51, 6.06, 18.63], [-12.42, 6.07, 18.63], [-10.51, 8.02, 18.63], [-16.24, 4.11, 18.63], [-14.33, 1.97, 18.63], [-9.55, 8.53, 20.28], [-15.28, 3.08, 20.27], [-13.38, 6.02, 20.28], [-15.26, 5.99, 20.26], [-13.37, 8.01, 20.28], [-13.34, 4.08, 20.32], [-11.46, 1.91, 20.27], [-12.47, 8.58, 21.94], [-12.43, 2.86, 21.97], [-10.56, 5.96, 21.81], [-12.51, 6.11, 21.97], [-10.61, 7.91, 21.86], [-16.25, 4.06, 21.98], [-14.36, 1.99, 21.88], [-9.99, 8.12, 23.69], [-15.65, 2.63, 23.56], [-13.17, 5.92, 23.72], [-15.07, 5.95, 23.58], [-15.35, 0.33, 23.75], [-12.81, 4.01, 23.92], [-11.74, 1.51, 23.58], [-3.19, 6.67, 36.35], [-7.16, 5.44, 35.9], [-5.52, 7.28, 35.1], [-4.84, 4.83, 34.77], [-3.21, 6.67, 33.78], [-7.16, 5.44, 33.15], [-5.53, 7.28, 32.56], [-4.84, 4.83, 31.88], [-3.21, 6.66, 31.1], [-7.16, 5.44, 30.53], [-5.53, 7.28, 29.79], [-4.83, 4.83, 29.08], [-3.18, 6.62, 28.49], [-7.18, 5.43, 27.75], [-0.86, 5.98, 26.94], [-4.79, 4.49, 26.51], [-3.41, 6.51, 25.58], [-6.06, 6.04, 25.41], [-1.82, 1.77, 36.35], [-5.79, 0.54, 35.9], [-4.15, 2.38, 35.1], [-1.56, 8.5, 34.77], [-1.84, 1.77, 33.78], [-5.8, 0.54, 33.15], [-4.16, 2.38, 32.56], [-1.57, 8.5, 31.88], [-1.84, 1.76, 31.1], [-5.8, 0.54, 30.53], [-4.16, 2.37, 29.68], [-1.55, 8.5, 29.04], [-1.82, 1.75, 28.44], [-5.8, 0.53, 27.73], [-16.67, 1.14, 27.0], [-1.67, 8.42, 26.51], [-1.61, 1.65, 25.58], [-5.14, 8.46, 25.43], [-15.75, 5.45, 36.35], [-2.51, 4.22, 35.9], [-0.88, 6.06, 35.1], [-0.2, 3.6, 34.77], [-15.76, 5.44, 33.78], [-2.52, 4.22, 33.15], [-0.89, 6.05, 32.56], [-0.2, 3.6, 31.88], [-15.76, 5.44, 31.1], [-2.52, 4.22, 30.53], [-0.89, 6.04, 29.72], [-0.21, 3.6, 29.02], [-15.77, 5.44, 28.44], [-2.52, 4.18, 27.68], [-13.51, 4.95, 27.0], [-0.06, 3.59, 26.47], [-15.68, 5.45, 25.5], [-2.13, 4.04, 25.05], [-14.38, 0.55, 36.35], [0.76, 7.89, 35.9], [-16.71, 1.16, 35.1], [-14.12, 7.28, 34.77], [-14.4, 0.54, 33.78], [0.75, 7.89, 33.15], [-16.72, 1.15, 32.56], [-14.13, 7.28, 31.88], [-14.4, 0.54, 31.1], [0.75, 7.89, 30.53], [-16.71, 1.16, 29.71], [-14.13, 7.28, 29.06], [-14.39, 0.52, 28.46], [0.73, 7.88, 27.73], [-10.14, 8.48, 26.91], [-14.13, 7.28, 26.52], [-14.52, 0.48, 25.5], [0.05, 7.63, 25.12], [-11.11, 4.22, 36.35], [-15.07, 2.99, 35.9], [-13.44, 4.83, 35.1], [-12.76, 2.38, 34.77], [-11.12, 4.22, 33.78], [-15.08, 2.99, 33.15], [-13.45, 4.83, 32.56], [-12.76, 2.38, 31.88], [-11.12, 4.21, 31.1], [-15.08, 2.99, 30.53], [-13.45, 4.82, 29.73], [-12.76, 2.4, 29.15], [-11.14, 4.24, 28.47], [-15.08, 2.98, 27.83], [-8.89, 3.75, 26.89], [-12.79, 2.21, 26.67], [-11.27, 4.26, 25.76], [-13.89, 3.49, 25.16], [-7.83, 7.9, 36.35], [-11.8, 6.67, 35.9], [-10.16, 8.51, 35.1], [-9.48, 6.05, 34.77], [-7.85, 7.89, 33.78], [-11.8, 6.67, 33.15], [-10.17, 8.5, 32.56], [-9.48, 6.05, 31.88], [-7.85, 7.89, 31.1], [-11.8, 6.67, 30.53], [-10.16, 8.51, 29.73], [-9.49, 6.06, 29.05], [-7.86, 7.92, 28.48], [-11.79, 6.68, 27.77], [-5.41, 7.15, 27.34], [-9.44, 6.12, 26.44], [-7.79, 8.07, 25.53], [-11.49, 6.83, 25.2], [-6.47, 3.0, 36.35], [-10.43, 1.77, 35.9], [-8.8, 3.61, 35.1], [-8.12, 1.15, 34.77], [-6.48, 2.99, 33.78], [-10.44, 1.77, 33.15], [-8.8, 3.6, 32.56], [-8.12, 1.15, 31.88], [-6.48, 2.99, 31.1], [-10.44, 1.77, 30.53], [-8.8, 3.61, 29.68], [-8.13, 1.16, 29.07], [-6.48, 2.98, 28.42], [-10.45, 1.82, 27.74], [-4.08, 2.23, 26.9], [-8.24, 1.49, 26.52], [-6.51, 2.98, 25.33], [-10.88, 1.84, 24.98]], "largest_force_eV_per_A": 0.055}, "notes_on_the_results": {"warnings": ["The Fermi level has reached r²SCAN's own conduction band, whose carriers hold it back, so the barriers are less sure. The edges are read just behind the relaxed atoms.", "The joined cell has rearranged, moving an atom of Si in TiSi₂ by 1.5 Å, and another search could end elsewhere."]}, "run_times": ["structure search with the learned potential PET-MAD and D3 (357 atoms): 2,177 s on 16 vCPUs (AMD EPYC).", "r²SCAN+rVV10 potentials and edges of a bulk crystal in our DFT code (7 atoms): 7 s on 16 vCPUs (AMD EPYC).", "HSE06 band edges of a bulk crystal in our DFT code (7 atoms): 10 s on 16 vCPUs (AMD EPYC).", "r²SCAN+rVV10 relaxation of a slab in our DFT code, 3 runs (126 to 357 atoms): 233 to 1,686 s each on 16 vCPUs (Intel Xeon).", "r²SCAN+rVV10 single point of a slab in our DFT code (357 atoms): 499 s on 60 vCPUs (Intel Xeon).", "r²SCAN+rVV10 single point of a slab in our DFT code, 2 runs (126 to 231 atoms): 156 to 322 s each on 16 vCPUs (Intel Xeon)."]}